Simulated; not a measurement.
{"reaction": "IrF6 + SiH3N(CH3)2 → Ir(N(CH3)2)F5 + SiH3F", "what": "Exchange of ligands in the gas: F on Ir changes places with N(CH3)2 on the Si of SiH3N(CH3)2.", "about": "One reaction of two uncharged molecules in the gas. The first is a precursor for atomic layer or chemical vapour deposition, a fragment of one or the product of its earlier exchanges, and the other a co-reactant, etchant, by-product or radical that it may meet. Such reactions run where doses overlap, and are only analogues of those on a surface. The reaction was listed by rule, so the same pair may react faster in another way, and its molecules may never have been made. Each is taken as a monomer, though some, such as BH3 and many of Al's, dimerise. Formulas show which atoms are joined, and no multiple bonds.", "method": {"program": "PySCF 2.15.1, in Gaussian basis sets with density fitting. Elements beyond Kr have scalar-relativistic core potentials, and lighter ones no relativity.", "search": "The learned potential OrbMol-v2 searched each molecule's shapes, conformers and spins. It sought the path from random guesses with the bonds half made, and by drawing the free molecules together, and followed each saddle down on both sides. Isomers of one complex are taken to interconvert freely.", "structures": "The lowest few forms of each molecule and the lowest path's saddles were relaxed in ωB97X-D3(BJ), in def2-TZVP with def2-SVP on C and H. So were that path's intermediates, and the reactants' complex and the deepest one where the potential binds them by over 34 kJ/mol, in one whole spin. That functional also gave the harmonic vibrations (by finite differences), the dipoles, the Mayer bond orders and the Hirshfeld charges, whose free atoms are spherical, spin-restricted Hartree–Fock ones.", "energies": "Single points on those structures in def2-TZVPD, with no counterpoise correction. ωB97M-V is the main method, and each molecule has the spin that is lowest in it. Open shells are unrestricted, and so is a singlet saddle, pair's complex or molecule with a partly filled d shell, where ωB97X-D3(BJ) finds that lower. Those states were tested for stability only in that functional, from which the others start. The d⁰ molecules of Cr, Ru and Os were tested too, unless a doubt says otherwise, but are taken as open shells only where all four functionals prefer that by 8 kJ/mol or more, since exact exchange favours it. Other singlet molecules are restricted and untested. r²SCAN has no exact exchange, and usually puts barriers too low. Spin–orbit coupling is left out, but for the levels of free O, OH and halogen atoms, which are from separate first-order PBE0 runs in our DFT code.", "thermal_terms": "Ideal gases at 1 bar, of rigid rotors with unscaled harmonic vibrations, each in one conformer. The entropy of modes under about 100 cm⁻¹ is damped by Grimme's formula. All the methods share these terms.", "rates": "Transition-state theory from the free reactants over each saddle, with Eckart's tunnelling. That is in series with their meeting, as hard spheres 5 Å across, and with the products' parting, by detailed balance with such a meeting (or for a single product, with its falling apart at kT/h). They're forward rates, in the limit of high pressure, with any complex in a steady state. An error of 10 kJ/mol changes one eightfold at 300 °C. The shared entropies' error can be tenfold too, and isn't in the spread."}, "known_errors": ["Against measurements on small molecules, ωB97M-V missed three of our five marks. Its reaction enthalpies are off by 7 kJ/mol on average (8%) in 27 cases with no transition metal, which passed, and by 20 (24%) in 14 with one, which missed. Its 16 rates of abstraction are off threefold on average, which passed. Its 12 other rates are off twentyfold, and their changes between like cases by 106%, which missed. The worst are its only two of transition metals: Ti(NMe2)4 with NH3 is ten million times too slow, for no known reason, and Fe(CO)4 with H2, which changes spin, 20,000 times too fast. Its 20 activation energies are off by 7 kJ/mol (42%), which missed. In that order CCSD(T), which lacks that Ti case, is off by 6%, 16%, elevenfold, eightfold and 21%. Four more cases have no calculated rate. Nearly all the rates are of silanes and germanes, and none is of Mo, W, Ru, Rh or Ir, nor of an exchange between centres, a silylation, an addition to an oxo or a transfer of O.", "In 47 random cases with a rate, most of them small, a separate search from other random starts gave one over ten times higher in 1 (2%), by 300,000 times, and over ten times lower in 2.", "DFT refines only the potential's lowest saddle for a stage, unless that fails. "], "molecules": {"IrF6": {"spin": "quartet", "reacting_bonds": ["Ir–F 1.83 Å, order 0.96"], "charges_e": ["Ir +0.87"], "dipole_D": 0.0, "symmetry_number": 24}, "SiH3N(CH3)2": {"spin": "singlet", "reacting_bonds": ["Si–N 1.72 Å, order 1.11"], "charges_e": ["Si +0.34"], "dipole_D": 1.06, "symmetry_number": 1}, "Ir(N(CH3)2)F5": {"spin": "doublet", "other_spins_over_it_kJ_mol": {"quartet": {"ωB97M-V": 25.1, "PW6B95-D3(BJ)": 25.6, "PBE0-D3(BJ)": 22.5, "r²SCAN-D4": 19.5}}, "reacting_bonds": ["Ir–N 1.94 Å, order 0.92"], "charges_e": ["Ir +0.67"], "dipole_D": 9.05, "symmetry_number": 2}, "SiH3F": {"spin": "singlet", "reacting_bonds": ["Si–F 1.61 Å, order 1.06"], "charges_e": ["Si +0.43"], "dipole_D": 1.32, "symmetry_number": 3}}, "reaction_enthalpy_at_298_K_kJ_mol": {"ωB97M-V": -269.6, "PW6B95-D3(BJ)": -264.8, "PBE0-D3(BJ)": -247.7, "r²SCAN-D4": -226.7, "range": "42.9 kJ/mol, 17% of their mean size", "signs": "agree"}, "of_which_zero_point_kJ_mol": -4.9, "reaction_entropy_at_298_K_J_mol_K": 0.9, "ωB97M-V_reaction_free_energy_at_1_bar_kJ_mol": {"100 °C": -269.7, "200 °C": -269.4, "300 °C": -269.2, "400 °C": -269.0}, "paths": [{"whole_spin": "doublet", "tries": 152, "path": "The lowest found. A lower one may exist.", "stages": [{"saddle_between": "an intermediate with both the old and the new bonds and the products' complex, by descents in DFT", "imaginary_mode_cm-1": "156i", "enthalpy_over_the_free_reactants_at_298_K_kJ_mol": {"ωB97M-V": -27.3, "PW6B95-D3(BJ)": -29.1, "PBE0-D3(BJ)": -4.5, "r²SCAN-D4": -6.0, "range": "24.6 kJ/mol, 147% of their mean size", "signs": "agree"}, "of_which_zero_point_kJ_mol": 9.7, "entropy_at_298_K_J_mol_K": -194.5, "parting": ["Ir–F 2.09 Å, order 0.41", "Si–N 1.99 Å, order 0.62"], "forming": ["Ir–N 2.13 Å, order 0.73", "Si–F 1.80 Å, order 0.60"], "charge_on_the_first_reactants_atoms_e": -0.29, "spin_on_them": 1.08, "structure_Å": "Ir 0.00 0.00 0.00; F -1.08 -1.47 -0.48; F 1.34 0.84 0.94; F 0.75 -1.48 0.86; F -1.20 0.31 1.42; F -0.19 2.06 -0.26; F 1.24 -0.30 -1.40; C -1.23 -0.25 -2.77; H -1.74 0.31 -3.57; H -0.18 -0.41 -3.06; H -1.74 -1.20 -2.60; N -1.29 0.61 -1.58; C -2.67 0.68 -1.05; H -3.00 -0.31 -0.72; H -2.72 1.39 -0.22; H -3.32 1.02 -1.87; Si -0.61 2.44 -1.96; H 0.59 2.05 -2.72; H -0.53 3.86 -1.52; H -1.79 2.54 -2.88"}]}, {"whole_spin": "quartet", "tries": 152, "path": "The lowest found. A lower one may exist.", "stages": [{"imaginary_mode_cm-1": "158i", "enthalpy_over_the_free_reactants_at_298_K_kJ_mol": {"ωB97M-V": -68.2, "PW6B95-D3(BJ)": -56.1, "PBE0-D3(BJ)": -29.5, "r²SCAN-D4": -11.9, "range": "56.3 kJ/mol, 136% of their mean size", "signs": "agree"}, "of_which_zero_point_kJ_mol": -4.6, "entropy_at_298_K_J_mol_K": -138.4, "parting": ["Ir–F 2.28 Å, order 0.19", "Si–N 2.78 Å, order 0.07"], "forming": ["Ir–N 2.83 Å, order 0.13", "Si–F 1.66 Å, order 0.84"], "charge_on_the_first_reactants_atoms_e": -0.36, "spin_on_them": 1.97, "structure_Å": "Ir 0.00 0.00 0.00; F -0.39 0.11 1.80; F 0.44 -0.15 -1.80; F 1.79 -0.15 0.37; F -2.25 -0.34 0.14; F -0.21 -1.86 0.08; F 0.25 1.86 -0.07; C -1.32 1.70 -3.02; H -0.38 2.28 -2.96; H -2.06 2.30 -3.58; H -1.10 0.76 -3.54; N -1.76 1.43 -1.68; C -2.43 2.54 -1.04; H -3.34 2.81 -1.60; H -1.76 3.42 -1.03; H -2.69 2.28 0.00; Si -3.05 -0.98 -1.16; H -3.70 -2.18 -0.60; H -2.07 -1.32 -2.21; H -4.06 0.00 -1.59"}], "lowest_complexes_found": [{"what": "the products' complex", "enthalpy_over_the_free_reactants_at_298_K_kJ_mol": {"ωB97M-V": -267.3, "PW6B95-D3(BJ)": -260.7, "PBE0-D3(BJ)": -242.9, "r²SCAN-D4": -226.0, "range": "41.3 kJ/mol, 17% of their mean size", "signs": "agree"}, "entropy_at_298_K_J_mol_K": -118.7, "parting": ["Ir–F 3.72 Å, order 0.00", "Si–N 4.12 Å, order 0.00"], "forming": ["Ir–N 1.99 Å, order 0.76", "Si–F 1.62 Å, order 0.98"], "charge_on_the_first_reactants_atoms_e": -0.52, "spin_on_them": 2.1}, {"what": "the reactants' complex", "enthalpy_over_the_free_reactants_at_298_K_kJ_mol": {"ωB97M-V": -151.4, "PW6B95-D3(BJ)": -138.0, "PBE0-D3(BJ)": -118.6, "r²SCAN-D4": -89.6, "range": "61.8 kJ/mol, 50% of their mean size", "signs": "agree"}, "entropy_at_298_K_J_mol_K": -137.9, "parting": ["Ir–F 1.96 Å, order 0.56", "Si–N 1.83 Å, order 0.80"], "forming": ["Ir–N 3.66 Å, order 0.00", "Si–F 2.36 Å, order 0.16"], "charge_on_the_first_reactants_atoms_e": -0.62, "spin_on_them": 2.02}]}], "rates": {"whole_spin": "quartet", "°C": [100, 200, 300, 400], "log10_rate_constant_cm3_per_molecule_and_s": {"ωB97M-V": [-9.5, -9.5, -9.5, -9.4], "PW6B95-D3(BJ)": [-9.5, -9.5, -9.5, -9.6], "PBE0-D3(BJ)": [-9.9, -10.5, -10.9, -11.2], "r²SCAN-D4": [-12.1, -12.4, -12.5, -12.6], "range": [2.6, 2.9, 3.0, 3.2]}, "ωB97M-V_log10_chance_per_collision": [0.0, 0.0, 0.0, 0.0], "ωB97M-V_limited_at_300_°C_by": "the reactants' meeting, so this is only a ceiling, and the need to line up can make the real rate far lower", "ωB97M-V_tunnelling_factor_at_the_highest_saddle": [1.0, 1.0, 1.0, 1.0]}, "doubts": ["An open 5d shell has strong spin–orbit coupling, which is left out, and can move these energies by tens of kJ/mol.", "Some of these results are doubtful; see the notes after them."], "notes_on_the_results": {"doubts": ["Ir(N(CH3)2)F5 mixes spins (⟨S²⟩ is 1.37 in ωB97M-V, for 0.75), so one determinant describes it poorly, and nothing was projected out.", "In DFT the doublet path stops at an intermediate, and the rest of the way wasn't followed, so a higher saddle may have been missed.", "The rate is the quartet path's, which the products in their lowest spins can reach only by a change of spin. That crossing wasn't calculated, and can make it far slower, unless they can first form in that spin at little cost.", "Its highest saddle lies below the free reactants in electronic energy, where transition-state theory overstates the rate. No barrier was sought on the way into the complex before it."]}, "run_times": ["search over shapes, conformers and spins, with the learned potential OrbMol-v2, 4 runs (5 to 15 atoms): 13 to 78 s each on 4 vCPUs (AMD EPYC, Intel Xeon).", "ωB97X-D3(BJ) relaxations and vibrations, and single points in four functionals, in PySCF (7 atoms): 3,245 s on 16 vCPUs (AMD EPYC).", "ωB97X-D3(BJ) relaxations and vibrations, and single points in four functionals, in PySCF, 2 runs (5 to 13 atoms): 30 to 245 s each on 4 vCPUs (AMD EPYC).", "ωB97X-D3(BJ) relaxations and vibrations, and single points in four functionals, in PySCF (15 atoms): 11,351 s on 8 vCPUs (AMD EPYC).", "search for a reaction's path, with the learned potential OrbMol-v2, 4 runs (20 atoms): 428 to 955 s each on 16 vCPUs (AMD EPYC, Intel Xeon).", "ωB97X-D3(BJ) saddle search and vibrations, and single points in four functionals, in PySCF, 2 runs (20 atoms): 3,601 to 8,883 s each on 16 vCPUs (AMD EPYC).", "ωB97X-D3(BJ) relaxation of a complex, its vibrations, and single points in four functionals, in PySCF, 2 runs (20 atoms): 4,319 to 6,929 s each on 16 vCPUs (AMD EPYC, Intel Xeon)."]}